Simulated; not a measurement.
{"material": "Imm2 Cu₂SnTe₃(121) on P6₃/mmc BaNiO₃(10-10)", "family": "metals on semiconductors and insulators", "design": {"substrate": "BaNiO3", "film": "Cu2SnTe3", "fit": 1}, "method": "One abrupt interface between two stoichiometric slabs in vacuum, at 0 K, with the film strained to the substrate. Indices are on the axes of each space group's standard setting. Each crystal was relaxed beforehand in r²SCAN+rVV10 in VASP. The learned potential PET-MAD ranked its faces and endings, and with D3 chose the arrangement, and but for magnetic metals and some other magnets set the film's thinning and inner displacements and each slab's far face, which DFT holds as they are. r²SCAN+rVV10 in our DFT code (PAW, 480 eV, dipole correction) relaxed up to 6 Å on each side of the interface, and the same atoms of each slab alone, for up to three pairs of endings. The values are those of the pair with the highest work of separation less the cost of its two cuts, which is the potential's less what the bare slabs gain in DFT. Band edges are those of the unstrained bulk crystals in HSE06, plus any spin–orbit shift from r²SCAN in VASP, lined up by the atoms' potentials in each slab's middle, and followed to the interface along any field there.", "check_against_measurements": {"summary": "The barriers were compared with published measurements on 249 pairs, whatever face was measured and with a pair's two barriers related by its measured gap, and were 0.45 eV off for electrons and 0.53 for holes (root mean square), with the largest misses on wide gaps. Their differences between two substrates under one metal beat predicting none, though for electrons only narrowly without the gaps of over 5 eV, but those between two metals on one substrate didn't: they were 0.44 eV off against 0.38, though 70% of those measured at 0.2 eV or more had the right sign. The works were compared with those of 62 pairs, mostly from liquid drops on ceramics or glass and then raised by 28% (the median by which the solid metals' calculated surface energies exceed their liquids' measured surface tensions), and were 0.76 J/m² too high on average, most of all on nitrides, SiC and diamond, and their differences were worse than predicting none (1.04 against 0.54 J/m²). The dipole is unchecked. Where two metals' barriers were calculated to differ by 0.65 eV or more, the measured difference was typically a third of that, so a ranking of metals is the calculation's, and may not hold in real contacts. The 25 electron barriers that were calculated at 0.6 eV or less, with 1.5 eV or more for holes, were 0.5 eV too low on average. About a fifth of the library was added after this comparison: most of its magnets, ordered alloys and semimetals, every crystal of over 24 atoms, and those with Pr, Nd or a noble gas. Eleven electron barriers with those metals, seven of them Cr's, were then 0.77 eV off, or 0.43 without Cr on BN, which was 2.2 eV too low. Three more were stopped unfinished.", "properties": {"electron barrier": {"bar": "missed, with an error in a change of substrate of 0.63 eV, against a bar of 0.40 and 1.31 for predicting no change", "least_change_taken_as_resolved": "0.65 eV"}, "hole barrier": {"bar": "missed, with an error in a change of substrate of 0.80 eV, against a bar of 0.40 and 1.71 for predicting no change", "least_change_taken_as_resolved": "0.8 eV"}}, "failed": {"a barrier's change between two metals on one substrate": "an error of 0.44 eV, against a bar of 0.40 and 0.38 for predicting no change", "work of separation": "an error in a change of 1.04 J/m², against a bar of 0.45 and 0.54 for predicting no change"}}, "known_limit": "Against measurements of liquid metals on crystals with a gap, this method's works of separation did worse than predicting no change. They are those of ideal, clean faces, and can be many times the measured ones, above all on diamond, SiC and nitrides.", "warnings": ["Nothing tests how far the two crystals would react in time, or whether this interface could be grown. Other faces, endings or oxygen contents can give very different values."], "caution": "Some of these results are doubtful; see the notes after them.", "substrate": {"formula": "BaNiO3", "space_group": "P6_3/mmc", "lattice_lengths_A": [5.616, 5.616, 4.764], "face": "(10-10)", "cells_in_the_ending": 1, "outer_planes_before_relaxing": "BaO, O₂ at 0.9 Å, Ni₂ at 1.6 Å, O₂ at 2.3 Å", "on_the_relaxed_bare_face": "each element's outermost atom lies at a depth of 0.0 Å for O, 0.0 Å for Ba and 1.4 Å for Ni", "hse06_gap_eV": 3.2, "r2scan_rvv10_gap_without_spin_orbit_coupling_eV": 1.62, "spin_orbit_coupling_included": true, "bare_ionisation_energy_eV": 5.29, "bare_electron_affinity_eV": 2.1}, "film": {"formula": "Cu2SnTe3", "space_group": "Imm2", "lattice_lengths_A": [4.349, 12.919, 6.039], "face": "(121)", "cells_in_the_ending": 1, "outer_planes_before_relaxing": "Te, Sn at 0.3 Å, Te at 0.9 Å, Cu at 1.3 Å", "on_the_relaxed_bare_face": "each element's outermost atom lies at a depth of 0.0 Å for Te, 0.1 Å for Sn and 1.8 Å for Cu", "note": "The lattice lengths are the unstrained crystal's, and the bare levels the strained film's.", "bare_work_function_eV": 4.87}, "fit": "1 cell of Cu₂SnTe₃(121) on 2 of BaNiO₃(10-10), with [1-11] along [1-213], in 53.5 Å² and 124 atoms; the film is strained by −0.9% and −1.4% in the plane and +1.3% along its normal", "values": {"electron_barrier_eV": 0.53, "hole_barrier_eV": 2.66, "work_of_separation_J_per_m2": 0.62, "shortest_distance_across_A": 2.18, "interface_dipole_eV": 2.24}, "standard_errors": {}, "definitions": {"electron_barrier_eV": "The substrate's conduction edge less the Fermi level.", "hole_barrier_eV": "The Fermi level less the substrate's valence edge.", "work_of_separation_J_per_m2": "The energy to part the interface into two relaxed slabs, with the film still strained.", "shortest_distance_across_A": "The shortest distance between an atom of the substrate and one of the film.", "interface_dipole_eV": "How far joining raises the film's levels against the substrate's, from where a common vacuum level puts them."}, "search": ["the learned potential PET-MAD, with D3's dispersion, relaxed 32 placings, and has a work of separation of 0.81 J/m² for this one", "BaNiO₃ ends, before relaxing and in one cell of its face, in BaO, O₂ at 0.9 Å, Ni₂ at 1.6 Å, O₂ at 2.3 Å", "Cu₂SnTe₃ ends, before relaxing and in one cell of its face, in Te, Sn at 0.3 Å, Te at 0.9 Å, Cu at 1.3 Å"], "other_endings": [], "bonding": "shortest distance across 2.18 Å (Sn–O, the film's atom first); contacts within 1.17 times their covalent radii and 0.7 Å of both atoms' shortest: Sn–O 5.6 per nm² at 2.18–2.25 Å, Sn–Ni 1.9 per nm² at 2.80 Å, Te–Ba 7.5 per nm² at 3.42–3.99 Å", "structure": {"cell_A": [[4.764, 5.616, 0.0], [-4.764, 5.616, 0.0], [0.0, 0.0, 50.4]], "symbols": "Ba O O O Ni Ni O O O Ba Ba O O O Ni Ni O O O Ba Ba O O O Ni Ni O O O Ba Ba O O O Ni Ni O O O Ba Ba O O O Ni Ni O O O Ba Ba O O O Ni Ni O O O Ba Ba O O O Ni Ni O O O Ba Ba O O O Ni Ni O O O Ba Ba O O O Ni Ni O O O Ba Ba O O O Ni Ni O O O Ba Cu Te Cu Te Sn Te Cu Te Cu Te Sn Te Cu Te Cu Te Sn Te Cu Te Cu Te Sn Te", "substrate_atoms": 100, "positions_from_the_learned_potential_A": [[-1.19, 8.43, 7.17], [3.57, 5.62, 7.16], [1.19, 4.34, 7.89], [-3.57, 6.89, 7.89], [2.38, 5.62, 8.57], [0.01, 5.62, 8.57], [-1.19, 6.87, 9.3], [3.58, 4.36, 9.3], [1.2, 5.62, 10.04], [1.19, 2.81, 10.28], [3.57, 5.62, 11.87], [-1.19, 8.42, 12.05], [1.19, 1.56, 12.77], [1.19, 4.06, 12.77], [-2.38, 8.42, 13.5], [-0.0, 2.81, 13.5], [-1.19, 9.67, 14.22], [-1.19, 7.17, 14.22], [1.19, 2.81, 14.94], [-3.57, 5.62, 15.12], [-1.19, 8.42, 16.74], [3.57, 5.62, 16.92], [1.19, 4.37, 17.64], [-3.57, 6.86, 17.64], [2.38, 5.62, 18.36], [-0.0, 5.62, 18.36], [-1.19, 6.86, 19.08], [3.57, 4.37, 19.08], [1.19, 5.62, 19.8], [1.19, 2.81, 19.98], [3.57, 5.62, 21.6], [-1.19, 8.42, 21.78], [1.19, 1.56, 22.5], [1.19, 4.06, 22.5], [-2.38, 8.42, 23.22], [-0.0, 2.81, 23.22], [-1.19, 9.67, 23.94], [-1.19, 7.17, 23.94], [1.19, 2.81, 24.66], [-3.56, 5.62, 24.83], [-1.17, 8.44, 26.4], [3.65, 5.62, 26.71], [1.22, 4.39, 27.37], [-3.5, 6.84, 27.42], [-2.34, 5.59, 28.1], [-4.73, 5.6, 28.16], [-1.15, 6.85, 28.97], [3.61, 4.33, 28.82], [-3.36, 5.59, 29.7], [1.18, 2.85, 29.52], [-1.19, 2.81, 7.17], [-1.19, 5.62, 7.16], [-3.57, 4.34, 7.89], [1.19, 6.89, 7.89], [-2.39, 5.62, 8.57], [-4.75, 5.62, 8.57], [3.58, 6.87, 9.3], [-1.19, 4.36, 9.3], [-3.57, 5.62, 10.04], [1.19, 8.42, 10.28], [-1.19, 5.62, 11.87], [-1.19, 2.81, 12.05], [1.19, 7.17, 12.77], [1.19, 9.67, 12.77], [2.38, 8.42, 13.5], [0.0, 8.42, 13.5], [-1.19, 4.06, 14.22], [-1.19, 1.56, 14.22], [1.19, 8.42, 14.94], [1.19, 5.62, 15.12], [-1.19, 2.81, 16.74], [-1.19, 5.62, 16.92], [-3.57, 4.37, 17.64], [1.19, 6.86, 17.64], [-2.38, 5.62, 18.36], [-0.0, 11.23, 18.36], [3.57, 6.86, 19.08], [-1.19, 4.37, 19.08], [-3.57, 5.62, 19.8], [1.19, 8.42, 19.98], [-1.19, 5.62, 21.6], [-1.19, 2.81, 21.78], [1.19, 7.17, 22.5], [1.19, 9.67, 22.5], [2.38, 8.42, 23.22], [-0.0, 8.42, 23.22], [-1.19, 4.06, 23.94], [-1.19, 1.56, 23.94], [1.19, 8.42, 24.66], [1.18, 5.61, 24.81], [-1.22, 2.78, 26.4], [-1.16, 5.61, 26.68], [-3.51, 4.34, 27.44], [1.21, 6.89, 27.42], [2.44, 5.62, 28.15], [0.06, 5.62, 28.11], [3.63, 6.88, 28.84], [-1.15, 4.34, 28.93], [1.18, 5.61, 29.57], [1.15, 8.37, 29.67], [-2.55, 6.21, 41.69], [-0.69, 6.91, 43.24], [-1.97, 8.56, 41.76], [3.46, 5.31, 42.16], [1.33, 6.87, 41.36], [-2.35, 3.78, 41.0], [-4.37, 5.26, 40.2], [1.15, 2.17, 39.93], [-0.69, 3.79, 39.11], [0.5, 5.99, 38.75], [-1.51, 7.85, 38.1], [-0.45, 10.38, 37.8], [2.35, 6.15, 36.98], [-1.66, 2.99, 36.87], [-3.55, 4.44, 35.87], [-2.43, 6.81, 35.66], [0.31, 3.09, 34.9], [1.4, 5.67, 34.68], [-0.37, 7.4, 34.2], [0.95, 9.52, 33.38], [3.56, 5.35, 33.31], [-0.54, 2.06, 32.5], [-1.43, 5.58, 30.73], [-1.69, 8.6, 32.4]], "relaxed_positions_A": [[-1.19, 8.43, 7.17], [3.57, 5.62, 7.16], [1.19, 4.34, 7.89], [-3.57, 6.89, 7.89], [2.38, 5.62, 8.57], [0.01, 5.62, 8.57], [-1.19, 6.87, 9.3], [3.58, 4.36, 9.3], [1.2, 5.62, 10.04], [1.19, 2.81, 10.28], [3.57, 5.62, 11.87], [-1.19, 8.42, 12.05], [1.19, 1.56, 12.77], [1.19, 4.06, 12.77], [-2.38, 8.42, 13.5], [0.0, 2.81, 13.5], [-1.19, 9.67, 14.22], [-1.19, 7.17, 14.22], [1.19, 2.81, 14.94], [-3.57, 5.62, 15.12], [-1.19, 8.42, 16.74], [3.57, 5.62, 16.92], [1.19, 4.37, 17.64], [-3.57, 6.86, 17.64], [2.38, 5.62, 18.36], [0.0, 5.62, 18.36], [-1.19, 6.86, 19.08], [3.57, 4.37, 19.08], [1.19, 5.62, 19.8], [1.19, 2.81, 19.98], [3.57, 5.62, 21.6], [-1.19, 8.42, 21.78], [1.19, 1.56, 22.5], [1.19, 4.06, 22.5], [-2.38, 8.42, 23.22], [0.0, 2.81, 23.22], [-1.19, 9.67, 23.94], [-1.19, 7.17, 23.94], [1.19, 2.81, 24.66], [-3.57, 5.62, 24.87], [-1.16, 8.45, 26.44], [3.62, 5.62, 26.62], [1.24, 4.38, 27.33], [-3.49, 6.85, 27.41], [-2.32, 5.59, 28.1], [-4.72, 5.6, 28.12], [-1.12, 6.85, 28.95], [3.62, 4.35, 28.78], [-3.31, 5.59, 29.7], [1.17, 2.85, 29.51], [-1.19, 2.81, 7.17], [-1.19, 5.62, 7.16], [-3.57, 4.34, 7.89], [1.19, 6.89, 7.89], [-2.39, 5.62, 8.57], [-4.75, 5.62, 8.57], [3.58, 6.87, 9.3], [-1.19, 4.36, 9.3], [-3.57, 5.62, 10.04], [1.19, 8.42, 10.28], [-1.19, 5.62, 11.87], [-1.19, 2.81, 12.05], [1.19, 7.17, 12.77], [1.19, 9.67, 12.77], [2.38, 8.42, 13.5], [0.0, 8.42, 13.5], [-1.19, 4.06, 14.22], [-1.19, 1.56, 14.22], [1.19, 8.42, 14.94], [1.19, 5.62, 15.12], [-1.19, 2.81, 16.74], [-1.19, 5.62, 16.92], [-3.57, 4.37, 17.64], [1.19, 6.86, 17.64], [-2.38, 5.62, 18.36], [0.0, 11.23, 18.36], [3.57, 6.86, 19.08], [-1.19, 4.37, 19.08], [-3.57, 5.62, 19.8], [1.19, 8.42, 19.98], [-1.19, 5.62, 21.6], [-1.19, 2.81, 21.78], [1.19, 7.17, 22.5], [1.19, 9.67, 22.5], [2.38, 8.42, 23.22], [0.0, 8.42, 23.22], [-1.19, 4.06, 23.94], [-1.19, 1.56, 23.94], [1.19, 8.42, 24.66], [1.19, 5.61, 24.84], [-1.22, 2.78, 26.44], [-1.16, 5.62, 26.66], [-3.51, 4.34, 27.43], [1.22, 6.89, 27.38], [2.45, 5.62, 28.09], [0.06, 5.62, 28.08], [3.63, 6.88, 28.79], [-1.12, 4.34, 28.9], [1.2, 5.61, 29.52], [1.17, 8.37, 29.68], [-2.61, 6.23, 41.68], [-0.75, 6.94, 43.24], [-2.04, 8.58, 41.75], [3.4, 5.33, 42.15], [1.27, 6.89, 41.36], [-2.42, 3.8, 40.99], [-4.43, 5.28, 40.2], [1.09, 2.2, 39.93], [-0.75, 3.81, 39.11], [0.44, 6.02, 38.75], [-1.58, 7.87, 38.09], [-0.51, 10.4, 37.8], [2.29, 6.18, 36.97], [-1.7, 2.98, 36.87], [-3.55, 4.5, 35.96], [-2.43, 6.83, 35.63], [0.26, 3.08, 34.88], [1.38, 5.62, 34.64], [-0.37, 7.39, 34.17], [0.93, 9.52, 33.49], [3.54, 5.32, 33.26], [-0.6, 2.03, 32.47], [-1.4, 5.58, 30.75], [-1.58, 8.58, 32.27]], "largest_force_eV_per_A": 0.058}, "notes_on_the_results": {"warnings": ["Cu₂SnTe₃ has few states at its Fermi level, which its faces, strain or doping can therefore move, and it's calculated without spin–orbit coupling.", "The joined cell has rearranged, moving an atom of Sn in Cu₂SnTe₃ by 2.3 Å, and another search could end elsewhere.", "The crystals have begun to react or mix, and the values include that. These atoms have lost at least half of their shortest bonds to their own crystal, and are bonded to the other: 1 Sn of Cu₂SnTe₃ (from Te to O)."]}, "run_times": ["structure search with the learned potential PET-MAD and D3 (124 atoms): 279 s on 16 vCPUs (AMD EPYC).", "r²SCAN+rVV10 potentials and edges of a bulk crystal in our DFT code (10 atoms): 5 s on 16 vCPUs (AMD EPYC).", "HSE06 band edges of a bulk crystal in our DFT code (10 atoms): 9 s on 16 vCPUs (AMD EPYC).", "r²SCAN+rVV10 relaxation of a slab in our DFT code, 3 runs (24 to 124 atoms): 46 to 294 s each on 16 vCPUs (Intel Xeon).", "r²SCAN+rVV10 single point of a slab in our DFT code, 2 runs (100 to 124 atoms): 240 to 879 s each on 60 vCPUs (Intel Xeon).", "r²SCAN+rVV10 single point of a slab in our DFT code (24 atoms): 123 s on 16 vCPUs (Intel Xeon)."]}